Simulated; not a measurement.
{"formula": "TiNbIn", "space_group": "P6_3/mmc", "property": "plasma frequency and Fermi velocity", "method": {"name": "r²SCAN", "program": "The DFT code and BoltzTraP2 26.3.1", "known_error": "In our tests on 28 metals, its plasma frequencies missed the measured ones by 13% in the median and were mostly too high, most of all in the magnets Fe and FeSn, at 1.7 and 2.6 times the measured."}, "notes": ["BoltzTraP2 interpolated the bands from 360 irreducible k-points. The sums over the Fermi surface are at 300 K, without spin–orbit coupling. The plasma frequency is Drude's, unscreened. All electrons are taken to have one mean free path λ, which isn't calculated. Correlations that make electrons heavier are left out."], "values": {"plasma_frequency_eV": 3.04, "rms_fermi_velocity_1e5_m_per_s": 3.69, "resistivity_times_mean_free_path_1e-16_ohm_m2": 21.0, "lowest_plasma_frequency_eV": 2.65, "highest_plasma_frequency_eV": 3.69, "resistivity_times_mean_free_path_along_best_axis_1e-16_ohm_m2": 13.9, "resistivity_times_mean_free_path_along_worst_axis_1e-16_ohm_m2": 28.2}, "structure": {"cell": {"a": 4.772, "c": 5.611}, "sites": [["Ti", "2c", "1/3", "2/3", 0.25], ["Nb", "2a", 0, 0, 0], ["In", "2d", "1/3", "2/3", 0.75]], "relaxed_in": "r²SCAN", "starting_structure": "a guess, made by putting other elements into another crystal's structure, and relaxing or resizing it with learned potentials"}, "ground_state": {"method": "r²SCAN", "program": "dft", "energy_above_hull_meV_per_atom": 0, "magnetic_order": "none"}, "notes_on_the_results": {"notes": ["The plasma frequency is 2.65 eV in the ab plane and 3.69 along c, with a root mean square of 3.04. On their own k-mesh, these sums have 0.48 states per eV and atom at the Fermi level.", "The resistivity times λ is 28.2 × 10⁻¹⁶ Ω m² in the ab plane and 13.9 along c, with a harmonic mean of 21.0."]}, "run_times": {"this_property": ["r²SCAN single point with band energies, 4 runs (6 atoms, 448 k-points): from 11 s (bands at 168 k-points) to 23 s (bands at 320 k-points) on 4 vCPUs (AMD EPYC), summing to 66 s.", "r²SCAN single point with band energies (6 atoms, 448 k-points, bands at 360 k-points): 12 s on 16 vCPUs (AMD EPYC).", "BoltzTraP2, band interpolation and Boltzmann transport, 3 runs (6 atoms, 4 bands): from 3 s (70 irreducible k-points) to 4 s (360 irreducible k-points) on 4 vCPUs (Intel Xeon), summing to 10 s.", "Together these used 8.3 vCPU-minutes."]}}